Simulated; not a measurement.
{"formula": "BaPtGa4", "space_group": "Pmma", "property": "orbital make-up of the electronic states", "method": {"name": "r²SCAN, with Löwdin's projections of the states", "program": "our DFT code", "known_error": "In our tests on 61 crystals, our DFT code and VASP agreed within 0.05 eV on a centre and 1 point on a share nine times in ten, but another choice of orbitals often changes a share by 10 to 60% of itself, and typically moves a centre by 0.1 eV, or by 0.3 for an early metal's d and 0.7 for a metal's p."}, "notes": ["Our DFT code projects the states on free atoms' orbitals, made orthogonal by Löwdin's method, and our own script averages over energy, so counts and shares are approximate.", "A shell's centre is the mean energy of the middle 80% of its filled states, over all its element's atoms, and its marks are the means around their 10% and 90% points. Its count includes its share of the bonds, so a formally empty shell has one too.", "Energies are from the Fermi level, and states are counted down to −12 eV, or −17 for Ba 5p, Ga 4s and Ga 4p. A shell may have gaps between its marks, so its centre is a mean and needn't be a level. Weight in a distant band can pull a mark far out, and the centre too.", "Densities of states are of both spins, and are converged to about 5%, except beside narrow peaks and in dips. Those at the Fermi level are averaged over about 0.1 eV, so beside a steep edge they take in its tail.", "The rest of the states lies in shells that aren't named, such as most elements' outer s, or in no orbital, as between the atoms. Most metals' empty p shells aren't projected on, so their neighbours' counts and shares take in part of that weight.", "The empty d shell of Ba is projected on for the shares, and not for the counts.", "The d shell of Ba is wide enough to take in part of the neighbours' states, so its weight at the Fermi level can be too high.", "These states are calculated without spin–orbit coupling, which would split Ba 5p and Pt 5d."], "structure": {"cell": {"a": 7.887, "b": 4.145, "c": 7.961}, "sites": [["Ba", "2e", 0.25, 0, 0.401], ["Pt", "2e", 0.25, 0, 0.8281], ["Ga", "2a", 0, 0, 0], ["Ga", "2f", 0.25, 0.5, 0.0639], ["Ga", "4j", 0.0638, 0.5, 0.7344]], "relaxed_in": "r²SCAN", "starting_structure": "a guess, made by putting other elements into a known structure and scaling its cell"}, "values": {"filled_shells": {"Ba 5p": {"electrons_per_atom": 5.9, "centre_eV": -13.92, "lower_mark_eV": -14.2, "upper_mark_eV": -13.1}, "Pt 5d": {"electrons_per_atom": 8.9, "centre_eV": -4.38, "lower_mark_eV": -6.2, "upper_mark_eV": -2.3}, "Ga 4s": {"electrons_per_atom": 1.2, "centre_eV": -6.16, "lower_mark_eV": -9.8, "upper_mark_eV": -1.8}, "Ga 4p": {"electrons_per_atom": 2.2, "centre_eV": -3.55, "lower_mark_eV": -9.0, "upper_mark_eV": -0.7}}, "states_at_the_fermi_level_per_eV_per_atom": 0.27, "mean_states_per_eV_per_atom_in_ranges_from_the_fermi_level": {"−1.5 to 0 eV": 0.38, "−0.3 to 0 eV": 0.26, "0 to 0.3 eV": 0.3, "0 to 1.5 eV": 0.34}, "shares_at_the_fermi_level_percent": {"Ga 4p": 52, "Ga 4s": 18, "Ba 5d": 14, "Pt 5d": 11, "the rest": 4}, "states_at_the_fermi_level_per_eV_per_atom_of_its_element": {"Ba 5d": 0.23, "Pt 5d": 0.17, "Ga 4s": 0.074, "Ga 4p": 0.21}}, "ground_state": {"method": "r²SCAN", "program": "our DFT code", "energy_above_hull_meV_per_atom": 94, "magnetic_order": "none"}, "notes_on_the_results": {"notes": ["Within 1.5 eV of the Fermi level the density of states, per eV and atom and averaged over about 0.1 eV, is highest (0.60) at the upper end of that range. Within 1.5 eV of the Fermi level it is lowest (0.26) at −0.20 eV."]}, "run_times": {"this_property": ["Our DFT code, r²SCAN single point with density of states, 2 runs (12 atoms, 225 k-points, 1,296-point k-mesh for the density of states): 32 to 35 s each on 16 vCPUs (AMD EPYC).", "Of these, the runs added for the analysis of the shells (methods run: r²SCAN) used 9.3 vCPU-minutes.", "Of these, the runs added for the analysis of the Fermi level (methods run: r²SCAN) used 8.5 vCPU-minutes.", "A calculation may also rest on runs that weren't added for it."]}}